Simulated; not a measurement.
{"material": "Fm-3m TiN(100) on Cmcm BaZnOS(010)", "family": "metals on semiconductors and insulators", "design": {"substrate": "BaZnOS", "film": "TiN", "fit": 1}, "method": "One abrupt interface between two stoichiometric slabs in vacuum, at 0 K, with the film strained to the substrate. Indices are on the axes of each space group's standard setting. Each crystal was relaxed beforehand in r²SCAN+rVV10 in VASP. The learned potential PET-MAD ranked its faces and endings, and with D3 chose the arrangement, and but for magnetic metals and some other magnets set the film's thinning and inner displacements and each slab's far face, which DFT holds as they are. r²SCAN+rVV10 in our DFT code (PAW, 480 eV, dipole correction) relaxed up to 6 Å on each side of the interface, and the same atoms of each slab alone, for up to three pairs of endings. The values are those of the pair with the highest work of separation less the cost of its two cuts, which is the potential's less what the bare slabs gain in DFT. Band edges are those of the unstrained bulk crystals in HSE06, plus any spin–orbit shift from r²SCAN in VASP, lined up by the atoms' potentials in each slab's middle, and followed to the interface along any field there.", "check_against_measurements": {"summary": "The barriers were compared with published measurements on 249 pairs, whatever face was measured and with a pair's two barriers related by its measured gap, and were 0.45 eV off for electrons and 0.53 for holes (root mean square), with the largest misses on wide gaps. Their differences between two substrates under one metal beat predicting none, though for electrons only narrowly without the gaps of over 5 eV, but those between two metals on one substrate didn't: they were 0.44 eV off against 0.38, though 70% of those measured at 0.2 eV or more had the right sign. The works were compared with those of 62 pairs, mostly from liquid drops on ceramics or glass and then raised by 28% (the median by which the solid metals' calculated surface energies exceed their liquids' measured surface tensions), and were 0.76 J/m² too high on average, most of all on nitrides, SiC and diamond, and their differences were worse than predicting none (1.04 against 0.54 J/m²). The dipole is unchecked. Where two metals' barriers were calculated to differ by 0.65 eV or more, the measured difference was typically a third of that, so a ranking of metals is the calculation's, and may not hold in real contacts. The 25 electron barriers that were calculated at 0.6 eV or less, with 1.5 eV or more for holes, were 0.5 eV too low on average. About a fifth of the library was added after this comparison: most of its magnets, ordered alloys and semimetals, every crystal of over 24 atoms, and those with Pr, Nd or a noble gas. Eleven electron barriers with those metals, seven of them Cr's, were then 0.77 eV off, or 0.43 without Cr on BN, which was 2.2 eV too low. Three more were stopped unfinished.", "properties": {"electron barrier": {"bar": "missed, with an error in a change of substrate of 0.63 eV, against a bar of 0.40 and 1.31 for predicting no change", "least_change_taken_as_resolved": "0.65 eV"}, "hole barrier": {"bar": "missed, with an error in a change of substrate of 0.80 eV, against a bar of 0.40 and 1.71 for predicting no change", "least_change_taken_as_resolved": "0.8 eV"}}, "failed": {"a barrier's change between two metals on one substrate": "an error of 0.44 eV, against a bar of 0.40 and 0.38 for predicting no change", "work of separation": "an error in a change of 1.04 J/m², against a bar of 0.45 and 0.54 for predicting no change"}}, "known_limit": "Against measurements of liquid metals on crystals with a gap, this method's works of separation did worse than predicting no change. They are those of ideal, clean faces, and can be many times the measured ones, above all on diamond, SiC and nitrides. Our DFT code often warns that a k-mesh, which is shifted off Γ, lacks the crystal's symmetry. For 107 bulk crystals with that warning, the HSE06 gaps were within 0.1 eV of VASP's. Its effect on the slabs is untested.", "warnings": ["Nothing tests how far the two crystals would react in time, or whether this interface could be grown. Other faces, endings or oxygen contents can give very different values."], "caution": "Some of these results are doubtful; see the notes after them.", "substrate": {"formula": "BaZnOS", "space_group": "Cmcm", "lattice_lengths_A": [3.932, 12.838, 6.094], "face": "(010)", "cells_in_the_ending": 1, "outer_planes_before_relaxing": "S, BaZn at 1.2 Å, O₂ at 2.5 Å", "on_the_relaxed_bare_face": "each element's outermost atom lies at a depth of 0.0 Å for S, 1.2 Å for Zn, 1.2 Å for Ba and 2.5 Å for O", "hse06_gap_eV": 3.38, "r2scan_rvv10_gap_without_spin_orbit_coupling_eV": 2.62, "spin_orbit_coupling_included": true, "bare_ionisation_energy_eV": 6.26, "bare_electron_affinity_eV": 2.89}, "film": {"formula": "TiN", "space_group": "Fm-3m", "lattice_lengths_A": [4.233, 4.233, 4.233], "face": "(100)", "cells_in_the_ending": 1, "outer_planes_before_relaxing": "TiN, TiN at 2.1 Å", "on_the_relaxed_bare_face": "each element's outermost atom lies at a depth of 0.0 Å for N and 0.2 Å for Ti", "note": "The lattice lengths are the unstrained crystal's, and the bare levels the strained film's.", "bare_work_function_eV": 2.84}, "fit": "8 cells of TiN(100) on 3 of BaZnOS(010), with [011] along [001], in 71.9 Å² and 168 atoms; the film is strained by +1.8% and −1.5% in the plane and +0.1% along its normal", "values": {"electron_barrier_eV": 0.26, "hole_barrier_eV": 3.12, "work_of_separation_J_per_m2": 0.55, "shortest_distance_across_A": 2.66, "interface_dipole_eV": -0.3}, "standard_errors": {"electron_barrier_eV": 0.2, "hole_barrier_eV": 0.2, "interface_dipole_eV": 0.2}, "definitions": {"electron_barrier_eV": "The substrate's conduction edge less the Fermi level.", "hole_barrier_eV": "The Fermi level less the substrate's valence edge.", "work_of_separation_J_per_m2": "The energy to part the interface into two relaxed slabs, with the film still strained.", "shortest_distance_across_A": "The shortest distance between an atom of the substrate and one of the film.", "interface_dipole_eV": "How far joining raises the film's levels against the substrate's, from where a common vacuum level puts them.", "standard_errors": "Rough allowances for tied endings, a field in a slab, charge in r²SCAN's bands or a semimetal's gap on the k-mesh. They aren't statistical, and leave out the method's own error."}, "search": ["the learned potential PET-MAD, with D3's dispersion, relaxed 32 placings, and has a work of separation of 0.72 J/m² for this one", "BaZnOS ends, before relaxing and in one cell of its face, in S, BaZn at 1.2 Å, O₂ at 2.5 Å", "TiN ends, before relaxing and in one cell of its face, in TiN, TiN at 2.1 Å"], "other_endings": [], "bonding": "shortest distance across 2.66 Å (Ti–S, the film's atom first); contacts within 1.17 times their covalent radii and 0.7 Å of both atoms' shortest: Ti–S 4.2 per nm² at 2.66–2.85 Å, Ti–Ba 7.0 per nm² at 3.89–4.34 Å", "structure": {"cell_A": [[0.0, 6.094, 0.0], [-11.796, 0.0, 0.0], [0.0, 0.0, 44.8]], "symbols": "S Ba Zn O O Zn Ba S S Ba Zn O O Zn Ba S S Ba Zn O O Zn Ba S S Ba Zn O O Zn Ba S S Ba Zn O O Zn Ba S S Ba Zn O O Zn Ba S S Ba Zn O O Zn Ba S S Ba Zn O O Zn Ba S S Ba Zn O O Zn Ba S Ti N Ti N Ti N Ti N Ti N Ti N Ti N Ti N Ti N Ti N Ti N Ti N Ti N Ti N Ti N Ti N Ti N Ti N Ti N Ti N Ti N Ti N Ti N Ti N Ti N Ti N Ti N Ti N Ti N Ti N Ti N Ti N Ti N Ti N Ti N Ti N Ti N Ti N Ti N Ti N Ti N Ti N Ti N Ti N Ti N Ti N Ti N Ti N", "substrate_atoms": 72, "positions_from_the_learned_potential_A": [[-5.9, 1.52, 6.91], [-5.9, 4.57, 8.07], [-7.87, 1.52, 8.07], [-7.87, 3.07, 9.37], [-7.87, 6.06, 9.36], [-3.93, 4.57, 10.66], [-5.89, 1.53, 10.71], [-5.9, 4.57, 11.85], [-7.86, 1.52, 13.3], [-7.86, 4.57, 14.42], [-5.9, 1.52, 14.52], [-5.9, 3.05, 15.79], [-5.9, 0.0, 15.79], [-5.9, 4.57, 17.05], [-3.93, 1.52, 17.16], [-7.86, 4.57, 18.27], [-5.91, 1.53, 19.76], [-5.9, 4.57, 20.82], [-7.86, 1.53, 20.96], [-7.87, 3.03, 22.28], [-7.86, 0.03, 22.28], [-3.89, 4.58, 23.42], [-5.87, 1.52, 23.51], [-5.82, 4.57, 24.63], [-1.97, 1.52, 6.91], [-1.96, 4.57, 8.07], [-3.93, 1.52, 8.07], [-3.94, 3.07, 9.37], [-3.93, 6.06, 9.36], [-0.0, 4.57, 10.66], [-1.96, 1.53, 10.71], [-1.97, 4.57, 11.85], [-3.93, 1.52, 13.3], [-3.93, 4.57, 14.42], [-1.97, 1.52, 14.52], [-1.97, 3.05, 15.79], [-1.97, 0.0, 15.79], [-1.97, 4.57, 17.05], [-0.0, 1.52, 17.16], [-3.93, 4.57, 18.27], [-1.97, 1.53, 19.69], [-1.97, 4.58, 20.77], [-3.91, 1.53, 20.91], [-3.9, 3.02, 22.21], [-3.9, 0.04, 22.21], [-0.04, 4.58, 23.42], [-1.96, 1.52, 23.55], [-1.97, 4.57, 24.65], [-9.83, 1.52, 6.91], [-9.83, 4.57, 8.07], [-0.0, 1.52, 8.07], [-0.0, 3.07, 9.37], [-0.0, 6.06, 9.36], [-7.86, 4.57, 10.66], [-9.83, 1.53, 10.71], [-9.83, 4.57, 11.85], [-11.8, 1.52, 13.3], [-11.8, 4.57, 14.42], [-9.83, 1.52, 14.52], [-9.83, 3.05, 15.79], [-9.83, 0.0, 15.79], [-9.83, 4.57, 17.05], [-7.86, 1.52, 17.16], [-11.8, 4.57, 18.27], [-9.82, 1.53, 19.76], [-9.83, 4.58, 20.82], [-0.02, 1.53, 20.91], [-0.04, 3.02, 22.21], [-0.04, 0.04, 22.21], [-7.87, 4.58, 23.52], [-9.85, 1.53, 23.52], [-9.92, 4.58, 24.63], [-0.5, 3.13, 37.71], [-1.97, 1.6, 37.89], [-1.98, 1.6, 35.71], [-0.5, 3.13, 35.73], [-0.5, 3.13, 33.64], [-1.98, 1.6, 33.61], [-1.98, 1.6, 31.48], [-0.51, 3.13, 31.52], [-0.51, 3.16, 29.39], [-1.98, 1.6, 29.39], [-1.98, 1.6, 27.43], [-0.49, 3.1, 27.23], [-9.35, 3.13, 37.71], [-10.82, 1.6, 37.89], [-10.82, 1.6, 35.71], [-9.35, 3.13, 35.73], [-9.35, 3.13, 33.64], [-10.82, 1.6, 33.61], [-10.83, 1.6, 31.49], [-9.35, 3.13, 31.54], [-9.36, 3.15, 29.43], [-10.83, 1.6, 29.4], [-10.83, 1.6, 27.45], [-9.33, 3.1, 27.29], [-6.4, 3.13, 37.71], [-7.87, 1.6, 37.89], [-7.87, 1.6, 35.71], [-6.4, 3.13, 35.73], [-6.4, 3.13, 33.64], [-7.87, 1.6, 33.61], [-7.88, 1.6, 31.5], [-6.4, 3.13, 31.54], [-6.39, 3.15, 29.43], [-7.88, 1.6, 29.43], [-7.87, 1.6, 27.48], [-6.42, 3.1, 27.29], [-3.45, 3.13, 37.71], [-4.92, 1.6, 37.89], [-4.93, 1.6, 35.71], [-3.45, 3.13, 35.73], [-3.45, 3.13, 33.64], [-4.92, 1.6, 33.61], [-4.92, 1.6, 31.49], [-3.45, 3.13, 31.52], [-3.45, 3.16, 29.39], [-4.92, 1.6, 29.4], [-4.92, 1.6, 27.45], [-3.46, 3.1, 27.23], [-0.5, 0.08, 37.71], [-1.97, 4.65, 37.89], [-1.98, 4.65, 35.71], [-0.5, 0.08, 35.73], [-0.5, 0.08, 33.64], [-1.98, 4.65, 33.61], [-1.98, 4.65, 31.47], [-0.51, 0.08, 31.52], [-0.51, 0.04, 29.38], [-1.98, 4.65, 29.35], [-1.98, 4.65, 27.27], [-0.49, 0.1, 27.21], [-9.35, 0.08, 37.71], [-10.82, 4.65, 37.89], [-10.82, 4.65, 35.71], [-9.35, 0.08, 35.73], [-9.35, 0.08, 33.64], [-10.82, 4.65, 33.61], [-10.83, 4.65, 31.48], [-9.35, 0.08, 31.54], [-9.36, 0.06, 29.42], [-10.82, 4.65, 29.37], [-10.79, 4.65, 27.32], [-9.34, 0.11, 27.28], [-6.4, 0.08, 37.71], [-7.87, 4.65, 37.89], [-7.87, 4.65, 35.71], [-6.4, 0.08, 35.73], [-6.4, 0.08, 33.64], [-7.87, 4.65, 33.61], [-7.88, 4.65, 31.49], [-6.4, 0.08, 31.54], [-6.39, 0.06, 29.42], [-7.88, 4.65, 29.41], [-7.88, 4.65, 27.42], [-6.41, 0.11, 27.28], [-3.45, 0.08, 37.71], [-4.92, 4.65, 37.89], [-4.93, 4.65, 35.71], [-3.45, 0.08, 35.73], [-3.45, 0.08, 33.64], [-4.92, 4.65, 33.61], [-4.92, 4.65, 31.48], [-3.45, 0.08, 31.52], [-3.45, 0.04, 29.39], [-4.93, 4.65, 29.37], [-4.97, 4.65, 27.32], [-3.46, 0.1, 27.21]], "relaxed_positions_A": [[-5.9, 1.52, 6.91], [-5.9, 4.57, 8.07], [-7.87, 1.52, 8.07], [-7.87, 3.07, 9.37], [-7.87, 6.06, 9.36], [-3.93, 4.57, 10.66], [-5.89, 1.53, 10.71], [-5.9, 4.57, 11.85], [-7.86, 1.52, 13.3], [-7.86, 4.57, 14.42], [-5.9, 1.52, 14.52], [-5.9, 3.05, 15.79], [-5.9, 0.0, 15.79], [-5.9, 4.57, 17.05], [-3.93, 1.52, 17.16], [-7.86, 4.57, 18.27], [-5.91, 1.53, 19.73], [-5.9, 4.58, 20.87], [-7.86, 1.53, 20.97], [-7.86, 3.03, 22.26], [-7.86, 0.04, 22.26], [-3.89, 4.58, 23.44], [-5.88, 1.53, 23.57], [-5.82, 4.59, 24.61], [-1.97, 1.52, 6.91], [-1.96, 4.57, 8.07], [-3.93, 1.52, 8.07], [-3.94, 3.07, 9.37], [-3.93, 6.06, 9.36], [-0.0, 4.57, 10.66], [-1.96, 1.53, 10.71], [-1.97, 4.57, 11.85], [-3.93, 1.52, 13.3], [-3.93, 4.57, 14.42], [-1.97, 1.52, 14.52], [-1.97, 3.05, 15.79], [-1.97, 0.0, 15.79], [-1.97, 4.57, 17.05], [0.0, 1.52, 17.16], [-3.93, 4.57, 18.27], [-1.97, 1.53, 19.68], [-1.97, 4.58, 20.81], [-3.92, 1.53, 20.9], [-3.9, 3.03, 22.19], [-3.9, 0.04, 22.19], [-0.04, 4.58, 23.44], [-1.97, 1.53, 23.53], [-1.97, 4.58, 24.63], [-9.83, 1.52, 6.91], [-9.83, 4.57, 8.07], [-0.0, 1.52, 8.07], [-0.0, 3.07, 9.37], [-0.0, 6.06, 9.36], [-7.86, 4.57, 10.66], [-9.83, 1.53, 10.71], [-9.83, 4.57, 11.85], [-11.8, 1.52, 13.3], [-11.8, 4.57, 14.42], [-9.83, 1.52, 14.52], [-9.83, 3.05, 15.79], [-9.83, 0.0, 15.79], [-9.83, 4.57, 17.05], [-7.86, 1.52, 17.16], [-11.8, 4.57, 18.27], [-9.82, 1.53, 19.73], [-9.83, 4.58, 20.87], [-0.01, 1.53, 20.91], [-0.03, 3.03, 22.19], [-0.03, 0.04, 22.19], [-7.86, 4.58, 23.54], [-9.84, 1.53, 23.57], [-9.91, 4.59, 24.61], [-0.5, 3.12, 37.7], [-1.97, 1.6, 37.88], [-1.98, 1.6, 35.7], [-0.5, 3.12, 35.72], [-0.5, 3.12, 33.62], [-1.98, 1.6, 33.59], [-1.98, 1.6, 31.47], [-0.5, 3.12, 31.51], [-0.51, 3.15, 29.39], [-1.98, 1.6, 29.37], [-1.98, 1.6, 27.41], [-0.49, 3.1, 27.24], [-9.35, 3.12, 37.7], [-10.82, 1.6, 37.88], [-10.82, 1.6, 35.7], [-9.35, 3.12, 35.72], [-9.35, 3.12, 33.62], [-10.82, 1.6, 33.59], [-10.82, 1.6, 31.48], [-9.35, 3.12, 31.53], [-9.36, 3.13, 29.42], [-10.83, 1.6, 29.38], [-10.83, 1.6, 27.42], [-9.34, 3.1, 27.3], [-6.4, 3.12, 37.7], [-7.87, 1.6, 37.88], [-7.88, 1.6, 35.7], [-6.4, 3.12, 35.72], [-6.4, 3.12, 33.62], [-7.87, 1.6, 33.59], [-7.88, 1.6, 31.49], [-6.4, 3.12, 31.53], [-6.4, 3.13, 29.42], [-7.88, 1.6, 29.39], [-7.88, 1.6, 27.42], [-6.42, 3.1, 27.3], [-3.45, 3.12, 37.7], [-4.92, 1.6, 37.88], [-4.93, 1.6, 35.7], [-3.45, 3.12, 35.72], [-3.45, 3.12, 33.62], [-4.92, 1.6, 33.59], [-4.93, 1.6, 31.48], [-3.45, 3.12, 31.51], [-3.45, 3.15, 29.39], [-4.92, 1.6, 29.38], [-4.92, 1.6, 27.42], [-3.46, 3.1, 27.24], [-0.5, 0.07, 37.7], [-1.97, 4.65, 37.88], [-1.98, 4.64, 35.7], [-0.5, 0.07, 35.72], [-0.5, 0.08, 33.62], [-1.98, 4.65, 33.59], [-1.98, 4.65, 31.46], [-0.5, 0.08, 31.51], [-0.51, 0.04, 29.39], [-1.98, 4.65, 29.35], [-1.98, 4.64, 27.29], [-0.49, 0.09, 27.23], [-9.35, 0.07, 37.7], [-10.82, 4.65, 37.88], [-10.82, 4.64, 35.7], [-9.35, 0.07, 35.72], [-9.35, 0.08, 33.62], [-10.82, 4.65, 33.59], [-10.83, 4.65, 31.47], [-9.35, 0.07, 31.52], [-9.36, 0.06, 29.42], [-10.82, 4.65, 29.36], [-10.78, 4.64, 27.33], [-9.34, 0.1, 27.28], [-6.4, 0.07, 37.7], [-7.87, 4.65, 37.88], [-7.88, 4.64, 35.7], [-6.4, 0.07, 35.72], [-6.4, 0.08, 33.62], [-7.87, 4.65, 33.59], [-7.88, 4.65, 31.48], [-6.4, 0.07, 31.52], [-6.4, 0.06, 29.42], [-7.88, 4.65, 29.39], [-7.88, 4.64, 27.41], [-6.41, 0.1, 27.28], [-3.45, 0.07, 37.7], [-4.92, 4.65, 37.88], [-4.93, 4.64, 35.7], [-3.45, 0.07, 35.72], [-3.45, 0.08, 33.62], [-4.92, 4.65, 33.59], [-4.92, 4.65, 31.47], [-3.45, 0.08, 31.51], [-3.45, 0.04, 29.39], [-4.93, 4.65, 29.36], [-4.97, 4.64, 27.33], [-3.46, 0.09, 27.23]], "largest_force_eV_per_A": 0.031}, "notes_on_the_results": {"warnings": ["The Fermi level has reached r²SCAN's own conduction band, whose carriers hold it back, so the barriers are less sure. The edges are read just behind the relaxed atoms."]}, "run_times": ["structure search with the learned potential PET-MAD and D3 (168 atoms): 253 s on 16 vCPUs (AMD EPYC).", "r²SCAN+rVV10 potentials and edges of a bulk crystal in our DFT code (8 atoms): 7 s on 16 vCPUs (Intel Xeon).", "HSE06 band edges of a bulk crystal in our DFT code (8 atoms): 10 s on 16 vCPUs (AMD EPYC).", "r²SCAN+rVV10 relaxation of a slab in our DFT code, 3 runs (72 to 168 atoms): 71 to 447 s each on 16 vCPUs (AMD EPYC, Intel Xeon).", "r²SCAN+rVV10 single point of a slab in our DFT code (168 atoms): 303 s on 60 vCPUs (AMD EPYC).", "r²SCAN+rVV10 single point of a slab in our DFT code, 2 runs (72 to 96 atoms): 77 to 93 s each on 16 vCPUs (AMD EPYC)."]}